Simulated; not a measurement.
{"formula": "Rb3In(OH)6", "space_group": "R-3c", "property": "orbital make-up of the electronic states", "method": {"name": "r²SCAN, with Löwdin's projections of the states", "program": "our DFT code", "known_error": "In our tests on 61 crystals, our DFT code and VASP agreed within 0.05 eV on a centre and 1 point on a share nine times in ten, but another choice of orbitals often changes a share by 10 to 60% of itself, and typically moves a centre by 0.1 eV, or by 0.3 for an early metal's d and 0.7 for a metal's p."}, "notes": ["Our DFT code projects the states on free atoms' orbitals, made orthogonal by Löwdin's method, and our own script averages over energy, so counts and shares are approximate.", "A shell's centre is the mean energy of the middle 80% of its filled states, over all its element's atoms, and its marks are the means around their 10% and 90% points. Its count includes its share of the bonds, so a formally empty shell has one too.", "What a shell has below the lowest energy that is counted, as in the 2s bands of N, O and F, is left out, so its count can be short.", "Energies are from the valence-band top, and states are counted down to −12 eV, or −17 for Rb 4p and In 5s. A shell may have gaps between its marks, so its centre is a mean and needn't be a level. Weight in a distant band can pull a mark far out, and the centre too.", "The shares of the highest filled and the lowest empty state are means over any states that are degenerate with them. Those within 0.3 eV can differ, since a flatter band nearby can outweigh that state.", "These states are calculated without spin–orbit coupling, which would split In 5p and Rb 4p.", "The remaining notes are on the crystal's structure and ground state.", "The gap in r²SCAN is typically 20 to 30% too narrow, by our tests."], "caution": "Some of these results are doubtful; see the notes after them.", "values": {"filled_shells": {"Rb 4p": {"electrons_per_atom": 6.0, "centre_eV": -8.7, "lower_mark_eV": -8.9, "upper_mark_eV": -8.4}, "In 5s": {"electrons_per_atom": 0.6, "centre_eV": -4.37, "lower_mark_eV": -5.6, "upper_mark_eV": -2.9}, "In 5p": {"electrons_per_atom": 0.8, "centre_eV": -2.89, "lower_mark_eV": -6.2, "upper_mark_eV": -1.4}, "O 2p": {"electrons_per_atom": 5.1, "centre_eV": -1.78, "lower_mark_eV": -4.9, "upper_mark_eV": -0.2}, "H 1s": {"electrons_per_atom": 0.3, "centre_eV": -4.57, "lower_mark_eV": -6.2, "upper_mark_eV": -3.7}}, "shares_within_0.3_eV_of_the_valence_band_top_percent": {"O 2p": 95, "the rest": 4}, "shares_within_0.3_eV_of_the_conduction_band_bottom_percent": {"H 1s": 13, "O 2p": 9, "In 5s": 5, "the rest": 74}, "shares_of_the_highest_filled_state_percent": {"O 2p": 96, "the rest": 4}, "shares_of_the_lowest_empty_state_percent": {"H 1s": 12, "O 2p": 6, "In 5s": 4, "the rest": 77}}, "structure": {"cell": {"a": 11.394, "c": 11.565}, "sites": [["Rb", "18e", 0.3784, 0, 0.25], ["In", "6b", 0, 0, 0], ["O", "36f", 0.0136, 0.1627, 0.3896], ["H", "36f", 0.0557, 0.1559, 0.3197]], "relaxed_in": "r²SCAN", "starting_structure": "a guess, made by putting other elements into another crystal's structure, and relaxing or resizing it with learned potentials"}, "ground_state": {"method": "r²SCAN", "program": "our DFT code", "energy_above_hull_meV_per_atom": 0, "magnetic_order": "none"}, "notes_on_the_results": {"notes": ["The highest energy at which Rb 4p holds most of the states is −8.41 eV, and the next band begins 2.70 eV above that.", "The rest of the states lies in shells that aren't named, such as most elements' outer s, or in no orbital, as between the atoms. At the conduction-band bottom it is so large that the named shells are a poor description. Most metals' empty p shells aren't projected on, so their neighbours' counts and shares take in part of that weight."]}, "run_times": {"this_property": ["Our DFT code, r²SCAN single point with density of states (32 atoms, 4×4×4 k-mesh, 8×8×8 k-mesh for the density of states): 43 s on 16 vCPUs (Intel Xeon)."]}}